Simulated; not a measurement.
{"property": "cleavage", "host": "P", "host_structure": "black-phosphorus-type", "plane": "(0 1 0)", "series": ["The cleavage of black-phosphorus-type P", "The cleavage of black-phosphorus-type crystals on (0 1 0)"], "definition": "The work of separation is the energy to part the crystal at a cut, per unit area, and so is the sum of the two new faces' energies. The rigid one moves the two sides apart with no atom relaxed, and the traction is its slope with the opening. The cut is the one with the lowest relaxed work that was found in the plane's own cell, and the lowest work also counts any wider cell that was searched. Griffith's toughness is the stress intensity at which a sharp mode-I crack on this plane releases the lowest work, by anisotropic elasticity in plane strain. It is given as a range over the directions of the crack's front. It leaves out lattice trapping and plastic flow, so a ductile metal's real toughness is far higher. The z axis is the plane's normal, so a slab's upper face is (0 1 0).", "method": "r²SCAN+rVV10 in VASP 6.6.1 (a patched build), on 12 atoms that are 16.0 Å thick, in a cell of 3.30 × 4.46 Å, with about 12.5 Å of vacuum once they're apart. The learned potential PET-MAD ranked 3 cuts of the plane's own cell, and searched the lowest for other forms, in 36 relaxations from shakes and bursts of heat. It searched 3 doubled cells and the 2×2 one likewise, for reconstructions and stepped cuts, in 1619 more. r²SCAN+rVV10 then relaxed the starts that are listed, and every value and structure here is DFT's. No atom was added or removed, and a reconstruction of a longer period would be missed. Proposed forms in which a layer peels off, or a whole dense plane of a clean face slides onto other sites, were left out, since in a metastable crystal they begin another phase. The slab's middle, with 4 of its atoms, was held as in the crystal. The rest was relaxed on 32 k-points, and the energy is on 98 k-points, with Gaussian smearing of 0.1 eV and, where its faces differ, a dipole correction. A relaxation had that only if the slab has a gap and its two vacuum levels differ by over 1 eV. The closed cell has the same points in the plane, and its cut was opened by lengthening its third vector, with fewer points along that as it opens. All values are from plane waves to 600 eV and the PAW dataset P_h. Stresses were corrected for the basis's Pulay stress. The clean cells were run without spin. rev-vdW-DF2 and optB88-vdW repeated the key energies, and the traction at r²SCAN+rVV10's peak, as single points on its structures, strained to their own lattices. The other functionals had the starting moments of r²SCAN+rVV10's magnetic states, and tried no others. Bader's charges are from critic2. Neighbours are listed out to 2.70 Å, or to 1.22 times the nearest one's distance if that is more, and gaps are those on the k-mesh. There is no spin–orbit coupling, zero-point motion or temperature.", "known_errors": "On the cases calculated so far, the main method missed its check against published measurements, most of them taken from abstracts or at second hand: Griffith's toughness was off by 31% (0.18 MPa√m) at the median of 37 measured planes of brittle crystals, and too low in 25, and the order was right in 92% of the pairs whose measurements differ by over 30%. The plane of lowest toughness was one that is seen to cleave most readily in 36 of 47 crystals. In a sample of planes, a finer k-mesh or a thicker slab moved the work by under 1%, but by 3% where a face reconstructs deeply. Single points in a second code, our DFT code, on the same structures gave most works within 2%, and all within about 4%. With dispersion a slab still attracts its images: twice the vacuum raised such functionals' works by up to 0.013 J/m², which is 3% of a layered crystal's. A harder search of the wider cells was then added wherever a wider form competes, except in metallic elements, but such a plane may have a still lower one. The traction is that of the cut of the lowest rigid work, and on the learned potential another cut's peak is over 10% lower in 4% of planes. ", "rigid_work_of_separation_J_per_m2": {"r2SCAN+rVV10": 0.446, "rev-vdW-DF2": 0.482, "optB88-vdW": 0.481}, "relaxed_work_of_separation_J_per_m2": {"r2SCAN+rVV10": 0.445, "rev-vdW-DF2": 0.497, "optB88-vdW": 0.485}, "agreement_on_the_lowest_work": "The methods span 0.052 J/m², or 11% of their mean size.", "peak_traction_GPa": {"r2SCAN+rVV10": 2.2, "rev-vdW-DF2": 2.38, "optB88-vdW": 2.16}, "agreement_on_the_traction": "The methods span 0.22 GPa, or 10% of their mean size.", "opening_at_the_peak_r2SCAN+rVV10_ang": 0.64, "Griffith_toughness_r2SCAN+rVV10_MPa_sqrt_m": [0.096, 0.146], "stiffness_along_the_normal_r2SCAN+rVV10_GPa": 47, "cut": {"bonds_broken_in_the_cell": "none", "outermost_atoms": "2 P on both faces", "gap_between_its_atomic_planes_ang": 3.22}, "perfect_crystal_r2SCAN+rVV10": {"space_group": "Cmce (64)", "conventional_cell_to_which_the_indices_refer": {"a_ang": 3.3, "b_ang": 10.681, "c_ang": 4.464}, "gap_eV": 0.01, "atoms": [{"element": "P", "neighbours_ang": "2 P at 2.211, 1 P at 2.249", "bader_charge_e": 0.0}]}, "rigid_opening_r2SCAN+rVV10": {"columns": ["opening_ang", "energy_J_per_m2", "traction_GPa", "gap_eV"], "rows": ["0 | 0.0 | 0.0 | 0.01", "0.15 | 0.009 | 1.09 | 0.0", "0.3 | 0.03 | 1.72 | 0.02", "0.45 | 0.059 | 2.07 | 0.03", "0.6 | 0.091 | 2.19 | 0.05", "0.64 | 0.1 | 2.2 | 0.05", "0.8 | 0.135 | 2.14 | 0.07", "1.05 | 0.186 | 1.93 | 0.09", "1.4 | 0.246 | 1.51 | 0.13", "1.9 | 0.308 | 1.0 | 0.18", "2.6 | 0.36 | 0.54 | 0.23", "3.6 | 0.396 | 0.28 | 0.34", "apart | 0.446 | – | 0.32"]}, "starts_on_the_coarser_mesh_r2SCAN+rVV10": [{"start": "the rigid cut", "work_J_per_m2": 0.45, "ended": "as the one given"}, {"start": "a shake of the best", "work_J_per_m2": 0.45}], "relaxed_slab_r2SCAN+rVV10": {"slab_gap_eV": 0.33, "ionisation_energy_of_the_highest_filled_level_which_may_be_a_surface_state_eV": 4.66, "outermost_atoms_of_either_face": [{"element": "P", "depth_ang": 0.0, "moved_outwards_ang": 0.0, "moved_sideways_ang": 0.0, "neighbours_ang": "2 P at 2.208, 1 P at 2.246", "bader_charge_e": 0.0}, {"element": "P", "depth_ang": 2.11, "moved_outwards_ang": 0.0, "moved_sideways_ang": 0.0, "neighbours_ang": "2 P at 2.212, 1 P at 2.246", "bader_charge_e": 0.0}], "structure": {"cell_ang": [[3.3, 0.0, 0.0], [0.0, 4.464, 0.0], [0.0, 0.0, 25.3]], "atoms_ang": ["P 0.000 2.614 6.252", "P -1.650 4.081 6.252", "P 1.650 0.380 8.365", "P 0.000 1.852 8.365", "P 1.650 2.612 11.590", "P 0.000 4.084 11.590", "P 3.300 0.380 13.707", "P 1.650 1.852 13.707", "P 3.300 2.611 16.933", "P 1.650 4.084 16.933", "P 4.950 0.383 19.045", "P 3.300 1.849 19.045"]}}, "run_times": ["r²SCAN+rVV10 relaxation of the crystal, in VASP (4 atoms): 580 s on 16 vCPUs (AMD EPYC).", "a search of cuts and their faces on the learned potential PET-MAD (12 atoms): 72 s on 16 vCPUs (Intel Xeon).", "r²SCAN+rVV10 relaxation of a slab, in VASP (12 atoms): 166 s on 16 vCPUs (AMD EPYC).", "r²SCAN+rVV10 relaxation of a slab, from a shake, in VASP (12 atoms): 363 s on 16 vCPUs (AMD EPYC).", "r²SCAN+rVV10 single point of the closed cell, in VASP (12 atoms): 179 s on 16 vCPUs (AMD EPYC).", "r²SCAN+rVV10 single point of a slab, in VASP, 2 runs (12 atoms): 223 to 233 s each on 16 vCPUs (AMD EPYC).", "r²SCAN+rVV10 single point of a partly opened cut, in VASP, 11 runs (12 atoms): 107 to 288 s each on 16 vCPUs (AMD EPYC, Intel Xeon).", "rev-vdW-DF2 relaxation of the crystal, in VASP (4 atoms): 295 s on 16 vCPUs (AMD EPYC).", "rev-vdW-DF2 single point of the closed cell, in VASP (12 atoms): 45 s on 16 vCPUs (AMD EPYC).", "rev-vdW-DF2 single point of a slab, in VASP, 2 runs (12 atoms): 63 to 419 s each on 16 vCPUs (AMD EPYC).", "rev-vdW-DF2 single point of a partly opened cut, in VASP (12 atoms): 65 s on 16 vCPUs (AMD EPYC).", "optB88-vdW relaxation of the crystal, in VASP (4 atoms): 227 s on 16 vCPUs (AMD EPYC).", "optB88-vdW single point of the closed cell, in VASP (12 atoms): 68 s on 16 vCPUs (AMD EPYC).", "optB88-vdW single point of a slab, in VASP, 2 runs (12 atoms): 46 to 104 s each on 16 vCPUs (AMD EPYC).", "optB88-vdW single point of a partly opened cut, in VASP (12 atoms): 60 s on 16 vCPUs (AMD EPYC).", "a search of faces in a wider cell on the learned potential PET-MAD, 4 runs (24 to 48 atoms): 645 to 1,901 s each on 16 vCPUs (AMD EPYC, Intel Xeon).", "r²SCAN+rVV10 phonons and stiffness of the unstrained crystal, in VASP (32 atoms): 1,477 s on 32 vCPUs (AMD EPYC)."]}